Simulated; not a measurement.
{"formula": "La2Ni5Pt5", "space_group": "Pmmm", "property": "orbital make-up of the electronic states", "method": {"name": "r²SCAN, with Löwdin's projections of the states", "program": "our DFT code", "known_error": "In our tests on 61 crystals, our DFT code and VASP agreed within 0.05 eV on a centre and 1 point on a share nine times in ten, but another choice of orbitals often changes a share by 10 to 60% of itself, and typically moves a centre by 0.1 eV, or by 0.3 for an early metal's d and 0.7 for a metal's p."}, "notes": ["Our DFT code projects the states on free atoms' orbitals, made orthogonal by Löwdin's method, and our own script averages over energy, so counts and shares are approximate.", "A shell's centre is the mean energy of the middle 80% of its filled states, over all its element's atoms, and its marks are the means around their 10% and 90% points. Its count includes its share of the bonds, so a formally empty shell has one too.", "Energies are from the Fermi level, and states are counted down to −12 eV, or −17 for La 5d. A shell may have gaps between its marks, so its centre is a mean and needn't be a level. Weight in a distant band can pull a mark far out, and the centre too.", "Densities of states are of both spins, and are converged to about 5%, except beside narrow peaks and in dips. Those at the Fermi level are averaged over about 0.1 eV, so beside a steep edge they take in its tail.", "The rest of the states lies in shells that aren't named, such as most elements' outer s, or in no orbital, as between the atoms. Most metals' empty p shells aren't projected on, so their neighbours' counts and shares take in part of that weight.", "The d shell of La is wide enough to take in part of the neighbours' states, so its weight in the filled states and at the Fermi level can be too high.", "The f shell of La is empty in the free atom, so its count is mixed in from other states, and its weight in the filled states and at the Fermi level depends much on the projection.", "These states are calculated without spin–orbit coupling, which would split Pt 5d.", "The remaining notes are on the crystal's structure and ground state.", "r²SCAN can give a metal moments that are too large, or that the real one lacks, and can choose the wrong order."], "caution": "The crystal's structure or ground state is in some doubt; see the notes after the results.", "values": {"filled_shells": {"La 5d": {"electrons_per_atom": 2.2, "centre_eV": -3.22, "lower_mark_eV": -5.8, "upper_mark_eV": -0.8}, "La 4f": {"electrons_per_atom": 0.2, "centre_eV": -2.07, "lower_mark_eV": -4.6, "upper_mark_eV": -0.4}, "Ni 3d": {"electrons_per_atom": 8.8, "centre_eV": -1.69, "lower_mark_eV": -3.9, "upper_mark_eV": -0.6}, "Pt 5d": {"electrons_per_atom": 9.0, "centre_eV": -3.65, "lower_mark_eV": -5.6, "upper_mark_eV": -1.2}}, "states_at_the_fermi_level_per_eV_per_atom": 0.69, "mean_states_per_eV_per_atom_in_ranges_from_the_fermi_level": {"−1.5 to 0 eV": 1.69, "−0.3 to 0 eV": 0.77, "0 to 0.3 eV": 0.68, "0 to 1.5 eV": 0.51}, "shares_at_the_fermi_level_percent": {"Ni 3d": 49, "Pt 5d": 29, "La 5d": 6, "La 4f": 1, "the rest": 14}, "states_at_the_fermi_level_per_eV_per_atom_of_its_element": {"La 5d": 0.25, "La 4f": 0.051, "Ni 3d": 0.82, "Pt 5d": 0.49}}, "structure": {"cell": {"a": 4.054, "b": 5.381, "c": 8.985}, "sites": [["La", "1a", 0, 0, 0], ["La", "1g", 0, 0.5, 0.5], ["Ni", "1d", 0.5, 0, 0.5], ["Ni", "2q", 0, 0, 0.3501], ["Ni", "2r", 0, 0.5, 0.168], ["Pt", "1f", 0.5, 0.5, 0], ["Pt", "4v", 0.5, 0.2481, 0.2593]], "relaxed_in": "r²SCAN", "starting_structure": "a guess, made by putting other elements into another crystal's structure, and relaxing or resizing it with learned potentials"}, "ground_state": {"method": "r²SCAN", "program": "our DFT code", "energy_above_hull_meV_per_atom": 2, "magnetic_order": "antiferromagnetic", "kind_of_order_is_decided_in_this_method": false}, "notes_on_the_results": {"notes": ["Within 1.5 eV of the Fermi level the density of states, per eV and atom and averaged over about 0.1 eV, is highest (2.54) at −1.15 eV. It stays above half of that from −2.68 to −0.43 eV, which reaches beyond those 1.5 eV. Within 1.5 eV of the Fermi level it is lowest (0.33) at +1.05 eV.", "The remaining notes are on the crystal's structure and ground state.", "The magnetic order is undecided, since the lowest states are too close to rank with confidence."]}, "run_times": {"this_property": ["Our DFT code, r²SCAN single point with density of states (24 atoms, 189 k-points, 768-point k-mesh for the density of states, spin-polarised): 18 min on 16 vCPUs (AMD EPYC)."]}}